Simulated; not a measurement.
{"material": "amorphous Ge₃₁Ga₁₂Se₄₃.₃Te₁₃.₇", "family": "chalcogenide glasses", "design": {"Ge": 31, "As": 0, "Sb": 0, "Si": 0, "Ga": 12, "chalcogens": {"Se": 76, "Te": 24}}, "nominal_atomic_percent": {"Ge": 31, "Ga": 12, "Se": 43.32, "Te": 13.68}, "method": "One small cell of this glass, which a learned potential quenched from the melt. r²SCAN-D3 in the DFT code relaxed the atoms without spin, in a cell whose volume the potential had set, and HSE06 was run on the result. A gap lies between a cell's highest filled and lowest empty levels at Γ. The gap without tail states leaves about four orbitals per hundred atoms out of each band. The formation energy is from the elements' crystals, with no correction. The quench is many orders of magnitude faster than any real melt's, and the glass has no hydrogen or pores, so a deposited film may be denser or lighter. This composition may crystallise or unmix when it is really melted. In tests r²SCAN-D3 lowered the potential's resting cells by 20 to 75 meV/atom, so the potential's structures are approximate.", "check_against_measurements": "None of these values has been checked against measurements.", "atoms_in_the_cell": {"Ga": 8, "Ge": 25, "Se": 34, "Te": 11}, "shows_crystalline_order": false, "formation_energy_ev_per_atom": -0.221, "r2scan_gap_ev": 0.722, "r2scan_gap_without_tail_states_ev": 1.408, "hse06_gap_ev": 0.991, "hse06_gap_without_tail_states_ev": 1.826, "relaxation": {"converged": true, "steps": 15, "energy_change_ev": -1.954, "largest_force_left_ev_per_angstrom": 0.04}, "structure_from_the_learned_potential": {"cubic_cell_side_angstrom": 13.086, "positions_angstrom": {"Ga": [[2.124, 1.101, 5.573], [5.135, 1.888, 12.192], [2.369, 11.031, 8.148], [3.006, 8.634, 2.963], [5.341, 5.554, 12.097], [12.578, 3.73, 10.559], [11.634, 6.835, 12.028], [2.371, 4.98, 9.773]], "Ge": [[2.617, 5.069, 0.758], [4.416, 8.922, 6.258], [10.243, 6.53, 5.356], [6.05, 1.98, 4.878], [0.056, 10.735, 3.998], [8.634, 6.467, 12.319], [10.208, 10.034, 12.91], [9.368, 3.3, 4.365], [10.873, 0.563, 10.341], [4.317, 11.085, 5.047], [8.697, 7.08, 3.298], [7.624, 10.986, 10.29], [6.029, 6.837, 3.171], [4.705, 2.461, 8.815], [2.905, 2.733, 12.75], [8.656, 0.237, 6.852], [5.604, 12.025, 1.544], [8.167, 9.075, 6.056], [11.802, 1.63, 6.198], [1.439, 4.369, 6.579], [2.739, 12.196, 11.708], [1.017, 9.295, 0.014], [10.453, 3.542, 0.774], [8.472, 0.276, 12.955], [0.684, 7.69, 6.439]], "Se": [[6.352, 7.475, 6.052], [6.087, 3.621, 10.759], [10.874, 12.878, 7.746], [10.035, 4.348, 6.416], [9.919, 8.026, 7.233], [6.646, 7.555, 11.841], [12.455, 4.668, 12.845], [12.479, 6.876, 4.566], [8.161, 11.138, 0.697], [2.903, 7.403, 5.105], [3.742, 9.109, 8.519], [5.17, 8.735, 2.0], [0.922, 2.062, 7.504], [6.608, 1.353, 1.021], [8.318, 4.29, 0.176], [1.164, 12.073, 9.975], [5.033, 4.965, 1.349], [3.225, 10.04, 12.578], [9.965, 6.335, 10.407], [11.117, 4.112, 2.964], [6.206, 12.055, 3.961], [10.141, 7.718, 0.825], [10.632, 1.162, 0.465], [8.23, 0.407, 10.551], [4.876, 12.926, 10.913], [10.552, 2.877, 9.74], [3.082, 6.358, 11.615], [2.551, 10.998, 3.351], [8.897, 9.437, 3.827], [1.211, 7.636, 1.709], [3.663, 12.685, 6.773], [1.779, 2.706, 10.576], [7.179, 3.925, 3.804], [0.142, 8.325, 11.132]], "Te": [[0.057, 5.66, 8.737], [12.402, 11.137, 0.802], [10.169, 10.088, 10.316], [9.304, 0.66, 4.324], [3.522, 2.888, 4.35], [0.18, 10.323, 6.798], [7.196, 11.155, 7.429], [0.094, 0.399, 4.08], [3.972, 4.901, 7.742], [1.879, 0.592, 0.644], [7.118, 2.369, 7.455]]}}, "structure_relaxed_by_dft": {"cubic_cell_side_angstrom": 13.086, "positions_angstrom": {"Ga": [[2.176, 1.128, 5.497], [5.184, 1.777, 12.134], [2.086, 11.067, 8.09], [2.659, 8.484, 2.976], [5.419, 5.376, 12.154], [12.736, 3.537, 10.558], [11.798, 6.746, 11.733], [2.489, 4.783, 9.969]], "Ge": [[2.773, 4.768, 1.106], [4.065, 8.9, 6.242], [9.913, 6.889, 5.038], [6.413, 2.184, 4.833], [12.653, 10.879, 4.284], [8.769, 6.48, 12.104], [10.436, 10.063, 12.588], [9.598, 3.43, 4.343], [10.953, 0.295, 10.389], [3.962, 10.971, 4.83], [8.293, 7.488, 3.154], [7.7, 10.881, 10.413], [5.862, 6.811, 3.797], [5.034, 2.376, 8.778], [3.003, 2.559, 12.91], [8.694, 0.441, 6.962], [5.23, 11.987, 1.36], [7.944, 9.385, 6.132], [11.924, 1.888, 6.458], [1.836, 4.276, 6.473], [2.936, 12.019, 11.604], [1.075, 9.234, 12.9], [10.602, 3.612, 0.719], [8.504, 0.223, 12.994], [0.111, 7.606, 6.27]], "Se": [[6.122, 7.694, 6.249], [6.276, 3.466, 10.78], [10.852, 12.953, 7.803], [10.379, 4.739, 6.161], [9.596, 8.036, 7.174], [6.678, 7.398, 11.724], [12.609, 4.615, 12.826], [12.023, 7.683, 4.137], [8.469, 11.009, 0.592], [2.513, 7.361, 5.177], [3.59, 9.251, 8.516], [4.949, 8.824, 2.607], [1.165, 2.041, 7.523], [6.603, 1.184, 1.021], [8.455, 4.502, 0.326], [1.143, 12.066, 10.06], [5.26, 4.732, 1.352], [3.336, 9.815, 12.406], [10.071, 6.18, 10.207], [11.361, 4.095, 2.902], [5.521, 12.384, 3.788], [10.365, 7.755, 0.454], [10.533, 1.182, 0.753], [8.324, 0.306, 10.604], [5.036, 12.784, 10.83], [10.623, 2.716, 10.091], [3.113, 6.046, 11.9], [1.991, 10.804, 3.423], [8.457, 9.807, 3.884], [1.109, 7.547, 1.454], [3.502, 12.531, 6.657], [1.923, 2.464, 10.7], [7.485, 4.106, 3.674], [0.352, 8.211, 10.909]], "Te": [[0.234, 5.43, 8.853], [12.552, 11.227, 0.507], [10.251, 10.055, 10.044], [9.279, 0.724, 4.402], [3.644, 2.984, 4.434], [12.979, 10.282, 6.908], [7.153, 11.479, 7.681], [13.032, 0.602, 4.258], [4.125, 4.828, 7.939], [2.485, 0.152, 0.811], [7.456, 2.726, 7.476]]}}, "run_times": ["a learned potential's quench at 0.5 K/ps in LAMMPS, 4 melts to a run, 4 runs (399 to 401 atoms): 6,704 to 8,251 s each on 4 vCPUs (AMD EPYC).", "a learned potential's quench of 6 small cells in LAMMPS (81 atoms): 378 s on 4 vCPUs (AMD EPYC).", "r²SCAN-D3 relaxation, 6 runs (78 to 81 atoms): 51 to 301 s each on 16 vCPUs (AMD EPYC, Intel Xeon).", "r²SCAN-D3 single point, 6 runs (78 to 81 atoms): 9 to 19 s each on 16 vCPUs (AMD EPYC, Intel Xeon).", "HSE06 single point, 6 runs (78 to 81 atoms): 35 to 91 s each on 16 vCPUs (AMD EPYC, Intel Xeon)."]}